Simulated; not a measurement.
{"series": "Thermal ALD from Ni(dmap)2 and SiH4", "what_changes": "the film or its face", "about": "These values are gathered from the members' own records, and the series may have further members that aren't given here. A pair of members is compared in the methods that have both. The methods disagree on it if two put it in opposite orders, each by more than any stated margin, and it's otherwise too close to tell if one is within that margin. Signs are counted likewise. A percentage is null where the mean size is within the margin. Agreement between methods doesn't show that they're right.", "quantities": [{"quantity": "the lowest temperature at which the precursor by itself goes on depositing its metal, or a carbide, nitride, oxide or phosphide of it, in K", "methods_and_checks": ["Our own mean-field simulations of thermal ALD on one face of the film, every 25 °C from 50 to 650 °C, with rate constants from plane-wave DFT: rev-vdW-DF2's structures and vibrations, and each functional's single points. Doses are 10 Pa of the precursor for 2 s and 100 Pa of each co-reactant for 10 s. optB88-vdW is close kin to rev-vdW-DF2, and RPBE has no dispersion, which can give a molecule a false barrier to landing. The model has only the film's own surface and buries free carbon only where a quantity says so, so it can miss the decomposition that ends a real window. It assumes that by-products never return, so that an uphill cycle can run, that a dose of Si or B limits itself, and that just one layer of a compound film can react in a cycle, and mixes freely. It also assumes that H and a co-reactant's own species don't crowd the precursor's, though in DFT's layers they do. Many windows rest on that, so a note gives rev-vdW-DF2's value with shared crowding where it differs. Each cycle has its own list of steps, whose choice can change a carbon-bearing precursor's growth hundreds of times, and decide whether there is any. A full layer can jam, since a step's products need their whole size in it, which can give a false lack of growth. Growth can be very sensitive to those sizes: making one residue 7% smaller cut one cycle's a hundredfold, and giving fragments that differ only in H their own sizes, in place of one, moved some onsets by over 200 K, in several functionals alike. Growth counts as the film's where it's near its composition, the precursor doesn't go on depositing with its residues, and no one foreign solid stays favoured, with over one atom a nm² of its foreign elements on the face, through all the doses (in unlimited growth, the precursor's) of the last cycle, or of most of the last ones where they swing. One usually is after some dose, so a real film may be impure. Growth doesn't count as self-limited where a longer dose of the precursor, or of a co-reactant with Al or Zn, was found to raise the deposit steeply, to several layers. All four functionals put every checked deposition from a halide, a carbonyl or RuO4 too far uphill, by about half of its enthalpy's mean size, so a lack of growth, or etching, may be false even where they agree. This model missed our pass mark against published processes (70% of each outcome right, and temperatures within 50 K, better than guessing their median and 75% in order). So did an earlier version, whose cases guided its changes. It ran at its own doses, on flat faces, and is fitted to no case, but wasn't built blind to any. Growth counted, self-limited or not, at any temperature that the paper tried, unless one foreign solid stayed favoured. The figures are rev-vdW-DF2's. Its new cases are too few for a pass. Of 6 processes that grew the metal, it grew it in 3, but all of those are just old cases with one more dose. In 6 that grew an oxide or a nitride, it grew no metal, but nothing else either. For 7 precursors, its temperatures of decomposition were a mean 219 K from the published ones (42% of the absolute temperature; +162 K with its sign), or 120 K (23%; +40 K) if their carbon can become graphite, against 85 K for guessing their median. Many of the published ones are only upper bounds, and one is disputed. On the old cases, which are no test of the changes, it grew the metal in 19 of the 24 that did (RPBE in 4, and rev-vdW-DF2 in 2 if every adsorbate crowds every other), and wrongly in 3 of the 11 that didn't. It was off by 78 K (16%; +58 K) in 18 lowest reported temperatures of growth, against 47 K for guessing, and by 267 K (50%; +255 K) in 8 of decomposition, or 126 K (24%; +37 K) with graphite, against 86 K. Temperatures outside 50 to 650 °C count as those ends, and without graphite 9 of the 15 precursors didn't decompose below 650 °C. Most of the processes that grew the metal burn the ligands of Ru, Rh or Ir, and none confirms the model's growth from a chloride, or of a silicide or an aluminide. The model also missed our pass mark on published processes for Co, Cu, Ni, Pt, W and four nitrides, with no silicide or aluminide among them. They were listed beforehand, but the model was then changed after runs on closely related cycles, and a few weren't calculated. In rev-vdW-DF2 it grew the metal in 13 of 15 that did (7 if every adsorbate crowds every other, and 4 in RPBE), though two of those were only a Cu precursor's own decomposition. The count stayed at 13 until more of nitrogen's steps were added, which made it 14, but that came after these results had been seen, so the gain is no test. It grew the metal in just 2 of 12 more that had been set aside as poorer tests. It grew a conducting nitride in 2 of 10 that did, and only from 450 °C. Of 28 that gave an oxide, another nitride or nothing, it wrongly grew the conductor in 11 (4 with that crowding), and nothing in 14. With O₂ or O₃ as the only co-reactant, all 12 processes of Co, Cu, Ni and W really gave oxides, but it gave the metal in 7. It was off by a mean 122 K (23% of the absolute temperature; +89 K with its sign) in 11 lowest reported temperatures of growth, most of all on the nitrides, against 79 K for guessing their median. In 11 temperatures of decomposition, many only bounds and none on Cu or Ni, it was off by 264 K (51%; +264 K), or 135 K (26%; +84 K) with graphite, against 66 K. Those figures count as 650 °C the 2 that didn't grow below that, and the 7 that didn't decompose (1 with graphite)."], "members": [{"member": "Ni(111)", "note": "No temperature can be given in r²SCAN+rVV10 and RPBE. With shared crowding, 473 K. With no Hubbard U, rev-vdW-DF2 forms NiO from its elements with a static energy of -1.50 eV, 40% less in size than r²SCAN+rVV10's -2.51, so it may miss an oxide. The precursor's carbon has no sink in the model's main runs, so any that stays shuts the face, and limits the growth by assumption. A lack of deposition by the precursor alone, or a window's upper end, is therefore no sign that it's stable. In the other limit, if its carbon can also become graphite with no barrier, which may be too easy, the precursor alone first goes on depositing at 150 °C in rev-vdW-DF2. Only bare C atoms and chains become graphite, so any other fragments can jam the face, and delay that by over 100 K.", "rev-vdW-DF2": 448.0, "optB88-vdW": 448.0}, {"member": "NiSi(010)", "note": "Any metal from the precursor by itself grows at this compound face's rates, though it would soon cover the face, so such growth may be false. As the precursor lands, a ligand already lets go of much of its hold on the metal, so its binding includes that, and its first barriers aren't those of the whole molecule. Whether a search finds such a form is partly chance, and can make similar precursors' binding differ by over 2 eV. The precursor's carbon has no sink in the model's main runs, so any that stays shuts the face, and limits the growth by assumption. A lack of deposition by the precursor alone, or a window's upper end, is therefore no sign that it's stable. In the other limit, if its carbon can also become graphite with no barrier, which may be too easy, the precursor alone first goes on depositing at 200 °C in rev-vdW-DF2. Only bare C atoms and chains become graphite, so any other fragments can jam the face, and delay that by over 100 K. Near or below the simulated amounts of Ni* and O*, DFT's layers rebuild the face or react, so their saturation is unsure, and a real face may go on reacting.", "rev-vdW-DF2": 473.0, "r²SCAN+rVV10": 498.0, "optB88-vdW": 473.0, "RPBE": 498.0}, {"member": "NiSi(111)", "note": "No temperature can be given in rev-vdW-DF2, r²SCAN+rVV10, optB88-vdW and RPBE. As the precursor lands, a ligand already lets go of much of its hold on the metal, so its binding includes that, and its first barriers aren't those of the whole molecule. Whether a search finds such a form is partly chance, and can make similar precursors' binding differ by over 2 eV. The precursor's carbon has no sink in the model's main runs, so any that stays shuts the face, and limits the growth by assumption. A lack of deposition by the precursor alone, or a window's upper end, is therefore no sign that it's stable. In the other limit, if its carbon can also become graphite with no barrier, which may be too easy, the precursor alone still stops up to 650 °C in rev-vdW-DF2. Other residues, or fragments that don't reach bare C, can still shut the face, so that is no sign of stability either. Near or below the simulated amounts of O*, DFT's layers rebuild the face or react, so their saturation is unsure, and a real face may go on reacting."}, {"member": "NiSi₂(111)", "note": "No temperature can be given in RPBE. With shared crowding, none. Any metal from the precursor by itself grows at this compound face's rates, though it would soon cover the face, so such growth may be false. The precursor's carbon has no sink in the model's main runs, so any that stays shuts the face, and limits the growth by assumption. A lack of deposition by the precursor alone, or a window's upper end, is therefore no sign that it's stable. In the other limit, if its carbon can also become graphite with no barrier, which may be too easy, the precursor alone still stops up to 650 °C in rev-vdW-DF2. Other residues, or fragments that don't reach bare C, can still shut the face, so that is no sign of stability either. Near or below the simulated amounts of O*, DFT's layers rebuild the face or react, so their saturation is unsure, and a real face may go on reacting.", "rev-vdW-DF2": 823.0, "r²SCAN+rVV10": 898.0, "optB88-vdW": 848.0}, {"member": "δ-Ni₂Si(100)", "note": "No temperature can be given in RPBE. With shared crowding, 323 K. Any metal from the precursor by itself grows at this compound face's rates, though it would soon cover the face, so such growth may be false. The precursor's carbon has no sink in the model's main runs, so any that stays shuts the face, and limits the growth by assumption. A lack of deposition by the precursor alone, or a window's upper end, is therefore no sign that it's stable. In the other limit, if its carbon can also become graphite with no barrier, which may be too easy, the precursor alone first goes on depositing at 425 °C in rev-vdW-DF2. Only bare C atoms and chains become graphite, so any other fragments can jam the face, and delay that by over 100 K.", "rev-vdW-DF2": 698.0, "r²SCAN+rVV10": 748.0, "optB88-vdW": 723.0}], "agreement": {"margin": 25.0, "all methods but RPBE": {"on_each_member's_sign": {"agree": 4, "disagree": 0}, "on_each_pair's_order": {"agree": 5, "disagree": 0, "too_close_to_tell": 1}}, "all methods": {"on_each_member's_sign": {"agree": 4, "disagree": 0}, "on_each_pair's_order": {"agree": 5, "disagree": 0, "too_close_to_tell": 1}}, "optB88-vdW against rev-vdW-DF2": {"on_each_member's_sign": {"agree": 4, "disagree": 0}, "on_each_pair's_order": {"agree": 5, "disagree": 0, "too_close_to_tell": 1}, "mean_difference": 12.5, "mean_absolute_difference_as_percent_of_the_mean_size": 2.0, "mean_absolute_difference_in_changes_between_members_as_percent_of_their_mean_size": 7.4}, "r²SCAN+rVV10 against rev-vdW-DF2": {"on_each_member's_sign": {"agree": 3, "disagree": 0}, "on_each_pair's_order": {"agree": 3, "disagree": 0}, "mean_difference": 50.0, "mean_absolute_difference_as_percent_of_the_mean_size": 7.5, "mean_absolute_difference_in_changes_between_members_as_percent_of_their_mean_size": 14.3}}}, {"quantity": "the lowest temperature at which one dose of the precursor by itself leaves a C atom a nm² in broken ligands, in K", "methods_and_checks": ["Our own mean-field simulations of thermal ALD on one face of the film, every 25 °C from 50 to 650 °C, with rate constants from plane-wave DFT: rev-vdW-DF2's structures and vibrations, and each functional's single points. Doses are 10 Pa of the precursor for 2 s and 100 Pa of each co-reactant for 10 s. optB88-vdW is close kin to rev-vdW-DF2, and RPBE has no dispersion, which can give a molecule a false barrier to landing. The model has only the film's own surface and buries free carbon only where a quantity says so, so it can miss the decomposition that ends a real window. It assumes that by-products never return, so that an uphill cycle can run, that a dose of Si or B limits itself, and that just one layer of a compound film can react in a cycle, and mixes freely. It also assumes that H and a co-reactant's own species don't crowd the precursor's, though in DFT's layers they do. Many windows rest on that, so a note gives rev-vdW-DF2's value with shared crowding where it differs. Each cycle has its own list of steps, whose choice can change a carbon-bearing precursor's growth hundreds of times, and decide whether there is any. A full layer can jam, since a step's products need their whole size in it, which can give a false lack of growth. Growth can be very sensitive to those sizes: making one residue 7% smaller cut one cycle's a hundredfold, and giving fragments that differ only in H their own sizes, in place of one, moved some onsets by over 200 K, in several functionals alike. Growth counts as the film's where it's near its composition, the precursor doesn't go on depositing with its residues, and no one foreign solid stays favoured, with over one atom a nm² of its foreign elements on the face, through all the doses (in unlimited growth, the precursor's) of the last cycle, or of most of the last ones where they swing. One usually is after some dose, so a real film may be impure. Growth doesn't count as self-limited where a longer dose of the precursor, or of a co-reactant with Al or Zn, was found to raise the deposit steeply, to several layers. All four functionals put every checked deposition from a halide, a carbonyl or RuO4 too far uphill, by about half of its enthalpy's mean size, so a lack of growth, or etching, may be false even where they agree. This model missed our pass mark against published processes (70% of each outcome right, and temperatures within 50 K, better than guessing their median and 75% in order). So did an earlier version, whose cases guided its changes. It ran at its own doses, on flat faces, and is fitted to no case, but wasn't built blind to any. Growth counted, self-limited or not, at any temperature that the paper tried, unless one foreign solid stayed favoured. The figures are rev-vdW-DF2's. Its new cases are too few for a pass. Of 6 processes that grew the metal, it grew it in 3, but all of those are just old cases with one more dose. In 6 that grew an oxide or a nitride, it grew no metal, but nothing else either. For 7 precursors, its temperatures of decomposition were a mean 219 K from the published ones (42% of the absolute temperature; +162 K with its sign), or 120 K (23%; +40 K) if their carbon can become graphite, against 85 K for guessing their median. Many of the published ones are only upper bounds, and one is disputed. On the old cases, which are no test of the changes, it grew the metal in 19 of the 24 that did (RPBE in 4, and rev-vdW-DF2 in 2 if every adsorbate crowds every other), and wrongly in 3 of the 11 that didn't. It was off by 78 K (16%; +58 K) in 18 lowest reported temperatures of growth, against 47 K for guessing, and by 267 K (50%; +255 K) in 8 of decomposition, or 126 K (24%; +37 K) with graphite, against 86 K. Temperatures outside 50 to 650 °C count as those ends, and without graphite 9 of the 15 precursors didn't decompose below 650 °C. Most of the processes that grew the metal burn the ligands of Ru, Rh or Ir, and none confirms the model's growth from a chloride, or of a silicide or an aluminide. The model also missed our pass mark on published processes for Co, Cu, Ni, Pt, W and four nitrides, with no silicide or aluminide among them. They were listed beforehand, but the model was then changed after runs on closely related cycles, and a few weren't calculated. In rev-vdW-DF2 it grew the metal in 13 of 15 that did (7 if every adsorbate crowds every other, and 4 in RPBE), though two of those were only a Cu precursor's own decomposition. The count stayed at 13 until more of nitrogen's steps were added, which made it 14, but that came after these results had been seen, so the gain is no test. It grew the metal in just 2 of 12 more that had been set aside as poorer tests. It grew a conducting nitride in 2 of 10 that did, and only from 450 °C. Of 28 that gave an oxide, another nitride or nothing, it wrongly grew the conductor in 11 (4 with that crowding), and nothing in 14. With O₂ or O₃ as the only co-reactant, all 12 processes of Co, Cu, Ni and W really gave oxides, but it gave the metal in 7. It was off by a mean 122 K (23% of the absolute temperature; +89 K with its sign) in 11 lowest reported temperatures of growth, most of all on the nitrides, against 79 K for guessing their median. In 11 temperatures of decomposition, many only bounds and none on Cu or Ni, it was off by 264 K (51%; +264 K), or 135 K (26%; +84 K) with graphite, against 66 K. Those figures count as 650 °C the 2 that didn't grow below that, and the 7 that didn't decompose (1 with graphite)."], "members": [{"member": "Ni(111)", "note": "None up to 923 K in RPBE. Perhaps lower in rev-vdW-DF2, r²SCAN+rVV10 and optB88-vdW. With no Hubbard U, rev-vdW-DF2 forms NiO from its elements with a static energy of -1.50 eV, 40% less in size than r²SCAN+rVV10's -2.51, so it may miss an oxide. The precursor's carbon has no sink in the model's main runs, so any that stays shuts the face, and limits the growth by assumption. A lack of deposition by the precursor alone, or a window's upper end, is therefore no sign that it's stable. In the other limit, if its carbon can also become graphite with no barrier, which may be too easy, the precursor alone first goes on depositing at 150 °C in rev-vdW-DF2. Only bare C atoms and chains become graphite, so any other fragments can jam the face, and delay that by over 100 K.", "rev-vdW-DF2": 323.0, "r²SCAN+rVV10": 323.0, "optB88-vdW": 323.0}, {"member": "NiSi(010)", "note": "Perhaps lower in rev-vdW-DF2, r²SCAN+rVV10, optB88-vdW and RPBE. With shared crowding, 398 K. Any metal from the precursor by itself grows at this compound face's rates, though it would soon cover the face, so such growth may be false. As the precursor lands, a ligand already lets go of much of its hold on the metal, so its binding includes that, and its first barriers aren't those of the whole molecule. Whether a search finds such a form is partly chance, and can make similar precursors' binding differ by over 2 eV. The precursor's carbon has no sink in the model's main runs, so any that stays shuts the face, and limits the growth by assumption. A lack of deposition by the precursor alone, or a window's upper end, is therefore no sign that it's stable. In the other limit, if its carbon can also become graphite with no barrier, which may be too easy, the precursor alone first goes on depositing at 200 °C in rev-vdW-DF2. Only bare C atoms and chains become graphite, so any other fragments can jam the face, and delay that by over 100 K. Near or below the simulated amounts of Ni* and O*, DFT's layers rebuild the face or react, so their saturation is unsure, and a real face may go on reacting.", "rev-vdW-DF2": 323.0, "r²SCAN+rVV10": 323.0, "optB88-vdW": 323.0, "RPBE": 323.0}, {"member": "NiSi(111)", "note": "Perhaps lower in rev-vdW-DF2, r²SCAN+rVV10 and optB88-vdW. With shared crowding, 448 K. As the precursor lands, a ligand already lets go of much of its hold on the metal, so its binding includes that, and its first barriers aren't those of the whole molecule. Whether a search finds such a form is partly chance, and can make similar precursors' binding differ by over 2 eV. The precursor's carbon has no sink in the model's main runs, so any that stays shuts the face, and limits the growth by assumption. A lack of deposition by the precursor alone, or a window's upper end, is therefore no sign that it's stable. In the other limit, if its carbon can also become graphite with no barrier, which may be too easy, the precursor alone still stops up to 650 °C in rev-vdW-DF2. Other residues, or fragments that don't reach bare C, can still shut the face, so that is no sign of stability either. Near or below the simulated amounts of O*, DFT's layers rebuild the face or react, so their saturation is unsure, and a real face may go on reacting.", "rev-vdW-DF2": 323.0, "r²SCAN+rVV10": 323.0, "optB88-vdW": 323.0}, {"member": "NiSi₂(111)", "note": "None up to 923 K in RPBE. Perhaps lower in rev-vdW-DF2, r²SCAN+rVV10 and optB88-vdW. With shared crowding, 473 K. Any metal from the precursor by itself grows at this compound face's rates, though it would soon cover the face, so such growth may be false. The precursor's carbon has no sink in the model's main runs, so any that stays shuts the face, and limits the growth by assumption. A lack of deposition by the precursor alone, or a window's upper end, is therefore no sign that it's stable. In the other limit, if its carbon can also become graphite with no barrier, which may be too easy, the precursor alone still stops up to 650 °C in rev-vdW-DF2. Other residues, or fragments that don't reach bare C, can still shut the face, so that is no sign of stability either. Near or below the simulated amounts of O*, DFT's layers rebuild the face or react, so their saturation is unsure, and a real face may go on reacting.", "rev-vdW-DF2": 323.0, "r²SCAN+rVV10": 323.0, "optB88-vdW": 323.0}, {"member": "δ-Ni₂Si(100)", "note": "None up to 923 K in RPBE. Perhaps lower in rev-vdW-DF2, r²SCAN+rVV10 and optB88-vdW. With shared crowding, 373 K. Any metal from the precursor by itself grows at this compound face's rates, though it would soon cover the face, so such growth may be false. The precursor's carbon has no sink in the model's main runs, so any that stays shuts the face, and limits the growth by assumption. A lack of deposition by the precursor alone, or a window's upper end, is therefore no sign that it's stable. In the other limit, if its carbon can also become graphite with no barrier, which may be too easy, the precursor alone first goes on depositing at 425 °C in rev-vdW-DF2. Only bare C atoms and chains become graphite, so any other fragments can jam the face, and delay that by over 100 K.", "rev-vdW-DF2": 323.0, "r²SCAN+rVV10": 323.0, "optB88-vdW": 323.0}]}, {"quantity": "the lowest temperature at which the precursor by itself goes on depositing if its carbon can also become graphite with no barrier, in K", "methods_and_checks": ["Our own mean-field simulations of thermal ALD on one face of the film, every 25 °C from 50 to 650 °C, with rate constants from plane-wave DFT: rev-vdW-DF2's structures and vibrations, and each functional's single points. Doses are 10 Pa of the precursor for 2 s and 100 Pa of each co-reactant for 10 s. optB88-vdW is close kin to rev-vdW-DF2, and RPBE has no dispersion, which can give a molecule a false barrier to landing. The model has only the film's own surface and buries free carbon only where a quantity says so, so it can miss the decomposition that ends a real window. It assumes that by-products never return, so that an uphill cycle can run, that a dose of Si or B limits itself, and that just one layer of a compound film can react in a cycle, and mixes freely. It also assumes that H and a co-reactant's own species don't crowd the precursor's, though in DFT's layers they do. Many windows rest on that, so a note gives rev-vdW-DF2's value with shared crowding where it differs. Each cycle has its own list of steps, whose choice can change a carbon-bearing precursor's growth hundreds of times, and decide whether there is any. A full layer can jam, since a step's products need their whole size in it, which can give a false lack of growth. Growth can be very sensitive to those sizes: making one residue 7% smaller cut one cycle's a hundredfold, and giving fragments that differ only in H their own sizes, in place of one, moved some onsets by over 200 K, in several functionals alike. Growth counts as the film's where it's near its composition, the precursor doesn't go on depositing with its residues, and no one foreign solid stays favoured, with over one atom a nm² of its foreign elements on the face, through all the doses (in unlimited growth, the precursor's) of the last cycle, or of most of the last ones where they swing. One usually is after some dose, so a real film may be impure. Growth doesn't count as self-limited where a longer dose of the precursor, or of a co-reactant with Al or Zn, was found to raise the deposit steeply, to several layers. All four functionals put every checked deposition from a halide, a carbonyl or RuO4 too far uphill, by about half of its enthalpy's mean size, so a lack of growth, or etching, may be false even where they agree. This model missed our pass mark against published processes (70% of each outcome right, and temperatures within 50 K, better than guessing their median and 75% in order). So did an earlier version, whose cases guided its changes. It ran at its own doses, on flat faces, and is fitted to no case, but wasn't built blind to any. Growth counted, self-limited or not, at any temperature that the paper tried, unless one foreign solid stayed favoured. The figures are rev-vdW-DF2's. Its new cases are too few for a pass. Of 6 processes that grew the metal, it grew it in 3, but all of those are just old cases with one more dose. In 6 that grew an oxide or a nitride, it grew no metal, but nothing else either. For 7 precursors, its temperatures of decomposition were a mean 219 K from the published ones (42% of the absolute temperature; +162 K with its sign), or 120 K (23%; +40 K) if their carbon can become graphite, against 85 K for guessing their median. Many of the published ones are only upper bounds, and one is disputed. On the old cases, which are no test of the changes, it grew the metal in 19 of the 24 that did (RPBE in 4, and rev-vdW-DF2 in 2 if every adsorbate crowds every other), and wrongly in 3 of the 11 that didn't. It was off by 78 K (16%; +58 K) in 18 lowest reported temperatures of growth, against 47 K for guessing, and by 267 K (50%; +255 K) in 8 of decomposition, or 126 K (24%; +37 K) with graphite, against 86 K. Temperatures outside 50 to 650 °C count as those ends, and without graphite 9 of the 15 precursors didn't decompose below 650 °C. Most of the processes that grew the metal burn the ligands of Ru, Rh or Ir, and none confirms the model's growth from a chloride, or of a silicide or an aluminide. The model also missed our pass mark on published processes for Co, Cu, Ni, Pt, W and four nitrides, with no silicide or aluminide among them. They were listed beforehand, but the model was then changed after runs on closely related cycles, and a few weren't calculated. In rev-vdW-DF2 it grew the metal in 13 of 15 that did (7 if every adsorbate crowds every other, and 4 in RPBE), though two of those were only a Cu precursor's own decomposition. The count stayed at 13 until more of nitrogen's steps were added, which made it 14, but that came after these results had been seen, so the gain is no test. It grew the metal in just 2 of 12 more that had been set aside as poorer tests. It grew a conducting nitride in 2 of 10 that did, and only from 450 °C. Of 28 that gave an oxide, another nitride or nothing, it wrongly grew the conductor in 11 (4 with that crowding), and nothing in 14. With O₂ or O₃ as the only co-reactant, all 12 processes of Co, Cu, Ni and W really gave oxides, but it gave the metal in 7. It was off by a mean 122 K (23% of the absolute temperature; +89 K with its sign) in 11 lowest reported temperatures of growth, most of all on the nitrides, against 79 K for guessing their median. In 11 temperatures of decomposition, many only bounds and none on Cu or Ni, it was off by 264 K (51%; +264 K), or 135 K (26%; +84 K) with graphite, against 66 K. Those figures count as 650 °C the 2 that didn't grow below that, and the 7 that didn't decompose (1 with graphite)."], "members": [{"member": "Ni(111)", "note": "No temperature can be given in RPBE. With shared crowding, 448 K. With no Hubbard U, rev-vdW-DF2 forms NiO from its elements with a static energy of -1.50 eV, 40% less in size than r²SCAN+rVV10's -2.51, so it may miss an oxide. The precursor's carbon has no sink in the model's main runs, so any that stays shuts the face, and limits the growth by assumption. A lack of deposition by the precursor alone, or a window's upper end, is therefore no sign that it's stable. In the other limit, if its carbon can also become graphite with no barrier, which may be too easy, the precursor alone first goes on depositing at 150 °C in rev-vdW-DF2. Only bare C atoms and chains become graphite, so any other fragments can jam the face, and delay that by over 100 K.", "rev-vdW-DF2": 423.0, "r²SCAN+rVV10": 448.0, "optB88-vdW": 423.0}, {"member": "NiSi(010)", "note": "Any metal from the precursor by itself grows at this compound face's rates, though it would soon cover the face, so such growth may be false. As the precursor lands, a ligand already lets go of much of its hold on the metal, so its binding includes that, and its first barriers aren't those of the whole molecule. Whether a search finds such a form is partly chance, and can make similar precursors' binding differ by over 2 eV. The precursor's carbon has no sink in the model's main runs, so any that stays shuts the face, and limits the growth by assumption. A lack of deposition by the precursor alone, or a window's upper end, is therefore no sign that it's stable. In the other limit, if its carbon can also become graphite with no barrier, which may be too easy, the precursor alone first goes on depositing at 200 °C in rev-vdW-DF2. Only bare C atoms and chains become graphite, so any other fragments can jam the face, and delay that by over 100 K. Near or below the simulated amounts of Ni* and O*, DFT's layers rebuild the face or react, so their saturation is unsure, and a real face may go on reacting.", "rev-vdW-DF2": 473.0, "r²SCAN+rVV10": 498.0, "optB88-vdW": 473.0, "RPBE": 498.0}, {"member": "NiSi(111)", "note": "No temperature can be given in rev-vdW-DF2, r²SCAN+rVV10, optB88-vdW and RPBE. As the precursor lands, a ligand already lets go of much of its hold on the metal, so its binding includes that, and its first barriers aren't those of the whole molecule. Whether a search finds such a form is partly chance, and can make similar precursors' binding differ by over 2 eV. The precursor's carbon has no sink in the model's main runs, so any that stays shuts the face, and limits the growth by assumption. A lack of deposition by the precursor alone, or a window's upper end, is therefore no sign that it's stable. In the other limit, if its carbon can also become graphite with no barrier, which may be too easy, the precursor alone still stops up to 650 °C in rev-vdW-DF2. Other residues, or fragments that don't reach bare C, can still shut the face, so that is no sign of stability either. Near or below the simulated amounts of O*, DFT's layers rebuild the face or react, so their saturation is unsure, and a real face may go on reacting."}, {"member": "NiSi₂(111)", "note": "No temperature can be given in rev-vdW-DF2, r²SCAN+rVV10, optB88-vdW and RPBE. Any metal from the precursor by itself grows at this compound face's rates, though it would soon cover the face, so such growth may be false. The precursor's carbon has no sink in the model's main runs, so any that stays shuts the face, and limits the growth by assumption. A lack of deposition by the precursor alone, or a window's upper end, is therefore no sign that it's stable. In the other limit, if its carbon can also become graphite with no barrier, which may be too easy, the precursor alone still stops up to 650 °C in rev-vdW-DF2. Other residues, or fragments that don't reach bare C, can still shut the face, so that is no sign of stability either. Near or below the simulated amounts of O*, DFT's layers rebuild the face or react, so their saturation is unsure, and a real face may go on reacting."}, {"member": "δ-Ni₂Si(100)", "note": "With shared crowding, 323 K. Any metal from the precursor by itself grows at this compound face's rates, though it would soon cover the face, so such growth may be false. The precursor's carbon has no sink in the model's main runs, so any that stays shuts the face, and limits the growth by assumption. A lack of deposition by the precursor alone, or a window's upper end, is therefore no sign that it's stable. In the other limit, if its carbon can also become graphite with no barrier, which may be too easy, the precursor alone first goes on depositing at 425 °C in rev-vdW-DF2. Only bare C atoms and chains become graphite, so any other fragments can jam the face, and delay that by over 100 K.", "rev-vdW-DF2": 698.0, "r²SCAN+rVV10": 748.0, "optB88-vdW": 698.0, "RPBE": 923.0}], "agreement": {"margin": 25.0, "all methods but RPBE": {"on_each_member's_sign": {"agree": 3, "disagree": 0}, "on_each_pair's_order": {"agree": 3, "disagree": 0}}, "all methods": {"on_each_member's_sign": {"agree": 3, "disagree": 0}, "on_each_pair's_order": {"agree": 3, "disagree": 0}}, "r²SCAN+rVV10 against rev-vdW-DF2": {"on_each_member's_sign": {"agree": 3, "disagree": 0}, "on_each_pair's_order": {"agree": 3, "disagree": 0}, "mean_difference": 33.3, "mean_absolute_difference_as_percent_of_the_mean_size": 6.3, "mean_absolute_difference_in_changes_between_members_as_percent_of_their_mean_size": 9.1}, "optB88-vdW against rev-vdW-DF2": {"on_each_member's_sign": {"agree": 3, "disagree": 0}, "on_each_pair's_order": {"agree": 3, "disagree": 0}, "mean_difference": 0.0, "mean_absolute_difference_as_percent_of_the_mean_size": 0.0, "mean_absolute_difference_in_changes_between_members_as_percent_of_their_mean_size": 0.0}, "RPBE against rev-vdW-DF2": {"on_each_member's_sign": {"agree": 2, "disagree": 0}, "on_each_pair's_order": {"agree": 1, "disagree": 0}, "mean_difference": 125.0, "mean_absolute_difference_as_percent_of_the_mean_size": 21.3, "mean_absolute_difference_in_changes_between_members_as_percent_of_their_mean_size": 88.9}}}, {"quantity": "the width of the film's window of self-limited growth up to 400 °C, in K (25 for each temperature in it)", "methods_and_checks": ["Our own mean-field simulations of thermal ALD on one face of the film, every 25 °C from 50 to 650 °C, with rate constants from plane-wave DFT: rev-vdW-DF2's structures and vibrations, and each functional's single points. Doses are 10 Pa of the precursor for 2 s and 100 Pa of each co-reactant for 10 s. optB88-vdW is close kin to rev-vdW-DF2, and RPBE has no dispersion, which can give a molecule a false barrier to landing. The model has only the film's own surface and buries free carbon only where a quantity says so, so it can miss the decomposition that ends a real window. It assumes that by-products never return, so that an uphill cycle can run, that a dose of Si or B limits itself, and that just one layer of a compound film can react in a cycle, and mixes freely. It also assumes that H and a co-reactant's own species don't crowd the precursor's, though in DFT's layers they do. Many windows rest on that, so a note gives rev-vdW-DF2's value with shared crowding where it differs. Each cycle has its own list of steps, whose choice can change a carbon-bearing precursor's growth hundreds of times, and decide whether there is any. A full layer can jam, since a step's products need their whole size in it, which can give a false lack of growth. Growth can be very sensitive to those sizes: making one residue 7% smaller cut one cycle's a hundredfold, and giving fragments that differ only in H their own sizes, in place of one, moved some onsets by over 200 K, in several functionals alike. Growth counts as the film's where it's near its composition, the precursor doesn't go on depositing with its residues, and no one foreign solid stays favoured, with over one atom a nm² of its foreign elements on the face, through all the doses (in unlimited growth, the precursor's) of the last cycle, or of most of the last ones where they swing. One usually is after some dose, so a real film may be impure. Growth doesn't count as self-limited where a longer dose of the precursor, or of a co-reactant with Al or Zn, was found to raise the deposit steeply, to several layers. All four functionals put every checked deposition from a halide, a carbonyl or RuO4 too far uphill, by about half of its enthalpy's mean size, so a lack of growth, or etching, may be false even where they agree. This model missed our pass mark against published processes (70% of each outcome right, and temperatures within 50 K, better than guessing their median and 75% in order). So did an earlier version, whose cases guided its changes. It ran at its own doses, on flat faces, and is fitted to no case, but wasn't built blind to any. Growth counted, self-limited or not, at any temperature that the paper tried, unless one foreign solid stayed favoured. The figures are rev-vdW-DF2's. Its new cases are too few for a pass. Of 6 processes that grew the metal, it grew it in 3, but all of those are just old cases with one more dose. In 6 that grew an oxide or a nitride, it grew no metal, but nothing else either. For 7 precursors, its temperatures of decomposition were a mean 219 K from the published ones (42% of the absolute temperature; +162 K with its sign), or 120 K (23%; +40 K) if their carbon can become graphite, against 85 K for guessing their median. Many of the published ones are only upper bounds, and one is disputed. On the old cases, which are no test of the changes, it grew the metal in 19 of the 24 that did (RPBE in 4, and rev-vdW-DF2 in 2 if every adsorbate crowds every other), and wrongly in 3 of the 11 that didn't. It was off by 78 K (16%; +58 K) in 18 lowest reported temperatures of growth, against 47 K for guessing, and by 267 K (50%; +255 K) in 8 of decomposition, or 126 K (24%; +37 K) with graphite, against 86 K. Temperatures outside 50 to 650 °C count as those ends, and without graphite 9 of the 15 precursors didn't decompose below 650 °C. Most of the processes that grew the metal burn the ligands of Ru, Rh or Ir, and none confirms the model's growth from a chloride, or of a silicide or an aluminide. The model also missed our pass mark on published processes for Co, Cu, Ni, Pt, W and four nitrides, with no silicide or aluminide among them. They were listed beforehand, but the model was then changed after runs on closely related cycles, and a few weren't calculated. In rev-vdW-DF2 it grew the metal in 13 of 15 that did (7 if every adsorbate crowds every other, and 4 in RPBE), though two of those were only a Cu precursor's own decomposition. The count stayed at 13 until more of nitrogen's steps were added, which made it 14, but that came after these results had been seen, so the gain is no test. It grew the metal in just 2 of 12 more that had been set aside as poorer tests. It grew a conducting nitride in 2 of 10 that did, and only from 450 °C. Of 28 that gave an oxide, another nitride or nothing, it wrongly grew the conductor in 11 (4 with that crowding), and nothing in 14. With O₂ or O₃ as the only co-reactant, all 12 processes of Co, Cu, Ni and W really gave oxides, but it gave the metal in 7. It was off by a mean 122 K (23% of the absolute temperature; +89 K with its sign) in 11 lowest reported temperatures of growth, most of all on the nitrides, against 79 K for guessing their median. In 11 temperatures of decomposition, many only bounds and none on Cu or Ni, it was off by 264 K (51%; +264 K), or 135 K (26%; +84 K) with graphite, against 66 K. Those figures count as 650 °C the 2 that didn't grow below that, and the 7 that didn't decompose (1 with graphite)."], "members": [{"member": "Ni(111)", "note": "With no Hubbard U, rev-vdW-DF2 forms NiO from its elements with a static energy of -1.50 eV, 40% less in size than r²SCAN+rVV10's -2.51, so it may miss an oxide. The precursor's carbon has no sink in the model's main runs, so any that stays shuts the face, and limits the growth by assumption. A lack of deposition by the precursor alone, or a window's upper end, is therefore no sign that it's stable. In the other limit, if its carbon can also become graphite with no barrier, which may be too easy, the precursor alone first goes on depositing at 150 °C in rev-vdW-DF2. Only bare C atoms and chains become graphite, so any other fragments can jam the face, and delay that by over 100 K.", "rev-vdW-DF2": 0.0, "r²SCAN+rVV10": 0.0, "optB88-vdW": 0.0, "RPBE": 0.0}, {"member": "NiSi(010)", "note": "At 425 and 550 °C in RPBE the deposit's ratio of Si to Ni is over an eighth off 1, so some or all of it is another silicide or the metal, though it counts as NiSi. Any metal from the precursor by itself grows at this compound face's rates, though it would soon cover the face, so such growth may be false. As the precursor lands, a ligand already lets go of much of its hold on the metal, so its binding includes that, and its first barriers aren't those of the whole molecule. Whether a search finds such a form is partly chance, and can make similar precursors' binding differ by over 2 eV. The precursor's carbon has no sink in the model's main runs, so any that stays shuts the face, and limits the growth by assumption. A lack of deposition by the precursor alone, or a window's upper end, is therefore no sign that it's stable. In the other limit, if its carbon can also become graphite with no barrier, which may be too easy, the precursor alone first goes on depositing at 200 °C in rev-vdW-DF2. Only bare C atoms and chains become graphite, so any other fragments can jam the face, and delay that by over 100 K. In rev-vdW-DF2 at 50 to 350 °C a dose converts or removes nearly all of the main solid in the one layer within reach, so with a deeper reach it might go on. Near or below the simulated amounts of Ni* and O*, DFT's layers rebuild the face or react, so their saturation is unsure, and a real face may go on reacting.", "rev-vdW-DF2": 0.0, "r²SCAN+rVV10": 0.0, "optB88-vdW": 0.0, "RPBE": 0.0}, {"member": "NiSi(111)", "note": "As the precursor lands, a ligand already lets go of much of its hold on the metal, so its binding includes that, and its first barriers aren't those of the whole molecule. Whether a search finds such a form is partly chance, and can make similar precursors' binding differ by over 2 eV. The precursor's carbon has no sink in the model's main runs, so any that stays shuts the face, and limits the growth by assumption. A lack of deposition by the precursor alone, or a window's upper end, is therefore no sign that it's stable. In the other limit, if its carbon can also become graphite with no barrier, which may be too easy, the precursor alone still stops up to 650 °C in rev-vdW-DF2. Other residues, or fragments that don't reach bare C, can still shut the face, so that is no sign of stability either. Near or below the simulated amounts of O*, DFT's layers rebuild the face or react, so their saturation is unsure, and a real face may go on reacting.", "rev-vdW-DF2": 0.0, "r²SCAN+rVV10": 0.0, "optB88-vdW": 0.0, "RPBE": 0.0}, {"member": "NiSi₂(111)", "note": "Any metal from the precursor by itself grows at this compound face's rates, though it would soon cover the face, so such growth may be false. The precursor's carbon has no sink in the model's main runs, so any that stays shuts the face, and limits the growth by assumption. A lack of deposition by the precursor alone, or a window's upper end, is therefore no sign that it's stable. In the other limit, if its carbon can also become graphite with no barrier, which may be too easy, the precursor alone still stops up to 650 °C in rev-vdW-DF2. Other residues, or fragments that don't reach bare C, can still shut the face, so that is no sign of stability either. Near or below the simulated amounts of O*, DFT's layers rebuild the face or react, so their saturation is unsure, and a real face may go on reacting.", "rev-vdW-DF2": 0.0, "r²SCAN+rVV10": 0.0, "optB88-vdW": 0.0, "RPBE": 0.0}, {"member": "δ-Ni₂Si(100)", "note": "Any metal from the precursor by itself grows at this compound face's rates, though it would soon cover the face, so such growth may be false. The precursor's carbon has no sink in the model's main runs, so any that stays shuts the face, and limits the growth by assumption. A lack of deposition by the precursor alone, or a window's upper end, is therefore no sign that it's stable. In the other limit, if its carbon can also become graphite with no barrier, which may be too easy, the precursor alone first goes on depositing at 425 °C in rev-vdW-DF2. Only bare C atoms and chains become graphite, so any other fragments can jam the face, and delay that by over 100 K. Near or below the simulated amounts of Si*, DFT's layers rebuild the face or react, so their saturation is unsure, and a real face may go on reacting.", "rev-vdW-DF2": 0.0, "r²SCAN+rVV10": 0.0, "optB88-vdW": 0.0, "RPBE": 0.0}], "agreement": {"margin": 25.0, "all methods but RPBE": {"on_each_member's_sign": {"agree": 0, "disagree": 0, "too_close_to_tell": 5}, "on_each_pair's_order": {"agree": 0, "disagree": 0, "too_close_to_tell": 10}}, "all methods": {"on_each_member's_sign": {"agree": 0, "disagree": 0, "too_close_to_tell": 5}, "on_each_pair's_order": {"agree": 0, "disagree": 0, "too_close_to_tell": 10}}, "r²SCAN+rVV10 against rev-vdW-DF2": {"on_each_member's_sign": {"agree": 0, "disagree": 0, "too_close_to_tell": 5}, "on_each_pair's_order": {"agree": 0, "disagree": 0, "too_close_to_tell": 10}, "mean_difference": 0.0, "mean_absolute_difference_as_percent_of_the_mean_size": null, "mean_absolute_difference_in_changes_between_members_as_percent_of_their_mean_size": null}, "optB88-vdW against rev-vdW-DF2": {"on_each_member's_sign": {"agree": 0, "disagree": 0, "too_close_to_tell": 5}, "on_each_pair's_order": {"agree": 0, "disagree": 0, "too_close_to_tell": 10}, "mean_difference": 0.0, "mean_absolute_difference_as_percent_of_the_mean_size": null, "mean_absolute_difference_in_changes_between_members_as_percent_of_their_mean_size": null}, "RPBE against rev-vdW-DF2": {"on_each_member's_sign": {"agree": 0, "disagree": 0, "too_close_to_tell": 5}, "on_each_pair's_order": {"agree": 0, "disagree": 0, "too_close_to_tell": 10}, "mean_difference": 0.0, "mean_absolute_difference_as_percent_of_the_mean_size": null, "mean_absolute_difference_in_changes_between_members_as_percent_of_their_mean_size": null}}}]}